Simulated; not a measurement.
{"series": "Pairs of an interstitial H with a defect on a site of In in zinc-blende InP, at the charge -1", "what_changes": "the partner", "about": "These values are gathered from the members' own records, and the series may have further members that aren't given here. A pair of members is compared in the methods that have both. The methods disagree on it if two put it in opposite orders, each by more than any stated margin, and it's otherwise too close to tell if one is within that margin. Signs are counted likewise. A percentage is null where the mean size is within the margin. Agreement between methods doesn't show that they're right.", "quantities": [{"quantity": "the relaxation volume with the Fermi level tied to the valence band's edge, in Å³", "methods_and_checks": ["Plane-wave PAW DFT, from supercells' stresses, with each method on its own lattice. Against measurements, and as a share of their mean size, HSE06 missed the volumes of 12 dopants in Si, Ge, GaAs and diamond by 20% on average, the pressure shifts of 16 levels in Si, Ge, GaAs and InP by 19%, and the traceless dipoles of 6 defects in Si and diamond by 26%, with every clear sign right. Most of those levels' shifts are largely the band's own. No other host was checked, and so no oxide or nitride."], "members": [{"member": "B on a site of In", "HSE06": -25.4, "DD-r²SCAN": -24.7, "r²SCAN": -25.2}, {"member": "a vacancy of In", "HSE06": -7.5, "DD-r²SCAN": -8.5, "r²SCAN": -10.4}], "agreement": {"margin": 0.7, "all methods": {"on_each_member's_sign": {"agree": 2, "disagree": 0}, "on_each_pair's_order": {"agree": 1, "disagree": 0}}, "DD-r²SCAN against HSE06": {"on_each_member's_sign": {"agree": 2, "disagree": 0}, "on_each_pair's_order": {"agree": 1, "disagree": 0}, "mean_difference": -0.15, "mean_absolute_difference_as_percent_of_the_mean_size": 5.2, "mean_absolute_difference_in_changes_between_members_as_percent_of_their_mean_size": 9.5}, "r²SCAN against HSE06": {"on_each_member's_sign": {"agree": 2, "disagree": 0}, "on_each_pair's_order": {"agree": 1, "disagree": 0}, "mean_difference": -1.35, "mean_absolute_difference_as_percent_of_the_mean_size": 9.4, "mean_absolute_difference_in_changes_between_members_as_percent_of_their_mean_size": 17.3}}}]}